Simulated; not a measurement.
{"formula": "FrAuH2", "space_group": "R-3m", "property": "effective masses", "method": {"name": "r²SCAN+rVV10 without spin–orbit coupling or phonons, as the bare bands' conductivity masses, averaged over each edge's carriers at 300 K", "program": "The DFT code and BoltzTraP2 26.3.1", "known_error": "In our tests against HSE06 with spin–orbit coupling, r²SCAN's mean masses were 8% off for the electrons of 12 semiconductors and 13% off for the holes of nine, which were mostly too light."}, "notes": ["A carrier's mass is the harmonic mean over directions.", "The distance to the next band is the least at one k-point, among the states within 0.1 eV of the edge.", "Spin–orbit coupling on its heavy atoms can change the masses markedly.", "Coordinates of k are in the reciprocal axes of the conventional cell.", "The remaining notes are on the crystal's structure and ground state.", "Nearly all the compounds of Fr from which the hull is built are copies of like elements' compounds, so a missing competing phase is likelier than usual.", "The gap in r²SCAN+rVV10 is typically 20 to 30% too narrow, by our tests.", "With spin–orbit coupling a gap in r²SCAN+rVV10 is usually too narrow, so it needn't be nearer the real one than the gap without."], "caution": "The crystal's structure or ground state is in some doubt; see the notes after the results.", "structure": {"cell": {"a": 5.83, "c": 9.422}, "sites": [["Fr", "3a", 0, 0, 0], ["Au", "3b", 0, 0, 0.5], ["H", "6c", 0, 0, 0.326]], "relaxed_in": "r²SCAN+rVV10", "starting_structure": "a guess, made by putting other elements into another crystal's structure, with its cell estimated from like compounds, by learned potentials and a fit to DFT's volumes"}, "values": {"electron_mass_mₑ": 0.38, "electron_masses_by_direction_mₑ": {"in the ab plane": 0.39, "along c": 0.35}, "electron_density_of_states_mass_mₑ": 1.3, "effective_density_of_conduction_states_at_300_K_per_cm3": 3.7e+19, "conduction_bottom_at": "near k = (0.3, 0.3, 0)", "distance_to_the_next_conduction_band_eV": 0.0, "hole_mass_mₑ": 1.4, "hole_masses_by_direction_mₑ": {"in the ab plane": 1.1, "along c": 3.6}, "hole_density_of_states_mass_mₑ": 2.2, "effective_density_of_valence_states_at_300_K_per_cm3": 8.4e+19, "valence_top_at": "near k = (0, 0, 0.78)", "distance_to_the_next_valence_band_eV": 1.2}, "ground_state": {"method": "r²SCAN+rVV10", "program": "dft", "energy_above_hull_meV_per_atom": 0, "magnetic_order": "none"}, "notes_on_the_results": {"notes": ["The remaining notes are on the crystal's structure and ground state.", "The crystal's relaxation moved far from the starting structure."]}, "run_times": {"this_property": ["r²SCAN+rVV10 single point with band energies, 6 runs (4 atoms, 108 k-points): from 4 s (bands at 2 k-points) to 18 s (bands at 286 k-points) on 4 vCPUs, summing to 61 s.", "BoltzTraP2, band interpolation and Boltzmann transport (4 atoms, 3 bands, 581 irreducible k-points): 9 s on 4 vCPUs (AMD EPYC).", "Together these used 4.7 vCPU-minutes."]}}